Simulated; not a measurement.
{"series": "Adsorption of O2 on bixbyite In₂O₃(111)", "what_changes": "how the surface is ended", "about": "These values are gathered from the members' own records, and the series may have further members that aren't given here. A pair of members is compared in the methods that have both. The methods disagree on it if two put it in opposite orders, each by more than any stated margin, and it's otherwise too close to tell if one is within that margin. Signs are counted likewise. A percentage is null where the mean size is within the margin. Agreement between methods doesn't show that they're right.", "quantities": [{"quantity": "adsorption energy, in eV", "methods_and_checks": ["Plane-wave PAW DFT, with one adsorbate in a periodic slab's cell. A learned potential proposed the poses, r²SCAN+rVV10 relaxed the best, and the other functionals took its lowest structure, which they relaxed again on metals and left as it was elsewhere, so another form may be lower in them. Each value is for the lowest structure found in which the adsorbate stays whole, counted from the clean slab and the free adsorbate, and is negative for binding. A member that reacted in every start, or in effect in its lowest structure, is missing. Reactions weren't searched for and no barrier was calculated, so a member with no remark on a lower product may be only metastable too. Members can also differ in their cell, as each one's coverage shows, and unlike surfaces in their slab's thickness and in how fully they're ended."], "members": [{"member": "bare bixbyite In₂O₃(111)", "note": "0.6 per nm²; no bond to the surface; its class is unchecked against measurements", "r²SCAN+rVV10": -0.27, "rev-vdW-DF2": -0.17, "RPBE-D3": -0.14, "HSE06-D3": -0.16, "ωB97M-V": -0.22}, {"member": "fluorinated bixbyite In₂O₃(111), with 3.4 bridging F per nm²", "note": "0.6 per nm²; no bond to the surface; its class is unchecked against measurements", "r²SCAN+rVV10": -0.25, "rev-vdW-DF2": -0.16, "RPBE-D3": -0.14, "HSE06-D3": -0.16, "ωB97M-V": -0.22}, {"member": "fluorinated bixbyite In₂O₃(111), with 10.1 F per nm²", "note": "0.6 per nm²; O partly bonded to the surface's In at 2.64 Å; its class is unchecked against measurements", "r²SCAN+rVV10": -0.3, "rev-vdW-DF2": -0.18, "RPBE-D3": -0.09, "HSE06-D3": -0.18, "ωB97M-V": -0.26}, {"member": "hydroxylated bixbyite In₂O₃(111), with 3.4 bridging OH per nm²", "note": "0.6 per nm²; no bond to the surface; its class is unchecked against measurements", "r²SCAN+rVV10": -0.24, "rev-vdW-DF2": -0.15, "RPBE-D3": -0.14, "HSE06-D3": -0.15, "ωB97M-V": -0.2}], "agreement": {"margin": 0.05, "all methods": {"on_each_member's_sign": {"agree": 4, "disagree": 0}, "on_each_pair's_order": {"agree": 0, "disagree": 0, "too_close_to_tell": 6}}, "rev-vdW-DF2 against r²SCAN+rVV10": {"on_each_member's_sign": {"agree": 4, "disagree": 0}, "on_each_pair's_order": {"agree": 0, "disagree": 0, "too_close_to_tell": 6}, "mean_difference": 0.1, "mean_absolute_difference_as_percent_of_the_mean_size": 37.7, "mean_absolute_difference_in_changes_between_members_as_percent_of_their_mean_size": null}, "RPBE-D3 against r²SCAN+rVV10": {"on_each_member's_sign": {"agree": 4, "disagree": 0}, "on_each_pair's_order": {"agree": 0, "disagree": 0, "too_close_to_tell": 6}, "mean_difference": 0.137, "mean_absolute_difference_as_percent_of_the_mean_size": 51.9, "mean_absolute_difference_in_changes_between_members_as_percent_of_their_mean_size": null}, "HSE06-D3 against r²SCAN+rVV10": {"on_each_member's_sign": {"agree": 4, "disagree": 0}, "on_each_pair's_order": {"agree": 0, "disagree": 0, "too_close_to_tell": 6}, "mean_difference": 0.103, "mean_absolute_difference_as_percent_of_the_mean_size": 38.7, "mean_absolute_difference_in_changes_between_members_as_percent_of_their_mean_size": null}, "ωB97M-V against r²SCAN+rVV10": {"on_each_member's_sign": {"agree": 4, "disagree": 0}, "on_each_pair's_order": {"agree": 1, "disagree": 0, "too_close_to_tell": 5}, "mean_difference": 0.04, "mean_absolute_difference_as_percent_of_the_mean_size": 15.1, "mean_absolute_difference_in_changes_between_members_as_percent_of_their_mean_size": null}}}]}